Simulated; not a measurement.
{"series": "Clusters of 6 atoms on Al(111)", "what_changes": "the metal", "about": "These values are gathered from the members' own records, and the series may have further members that aren't given here. A pair of members is compared in the methods that have both. The methods disagree on it if two put it in opposite orders, each by more than any stated margin, and it's otherwise too close to tell if one is within that margin. Signs are counted likewise. A percentage is null where the mean size is within the margin. Agreement between methods doesn't show that they're right.", "quantities": [{"quantity": "heaped less flat, for the whole cluster (positive if flat is lower), in eV", "methods_and_checks": ["Slab DFT in our DFT code, on the lowest flat and heaped clusters that a search with learned potentials and DFT found. Each semilocal method relaxed those, and any hybrid's or VASP's values are single points. A positive binding is a gain. One that breaks or much stretches a bond of the slab counts as reacted, and is used only where no other was found, or where most clusters react. A cluster is heaped if an atom sits on top of others, or stands over 1.2 Å above one and clearly further from the slab, so an upright one counts. Any other is called flat, and can be tilted, puckered or even three-dimensional. Either may be a saddle. This method missed our own marks against measurements. In r²SCAN+rVV10, dimers' binding on metals had a median error of 47% (0.09 eV; always guessing the measured median gives 34%), too strong in 6 of 14, with the right sign in 10 of 11 changes over 0.1 eV. Lone atoms' binding, nearly all on metals, had a median error of 26% (0.53 eV; always guessing the measured median gives 15%), too strong in 21 of 26, with the right sign in 48 of 62 changes over 0.1 eV. Whether the flat cluster of six is the lower gave the observed wetting in 50 of 59 pairs, and wrongly said 'wets' in 9 and 'does not wet' in 0, while guessing that metals alone are wetted gets 50. No nitride, silica or passivated face was among these. The search can miss a form's lowest cluster, and the slab, its mesh or a sheet's cell can be too small. A search of twice the effort from another seed, on 25 random pairs whose surface mostly stays intact, ended over 0.1 eV lower for 8 of 129 structures and as much higher for 1 (by at most 1.2 eV, or 11% of that one's binding against free atoms). It found 6 forms that the first hadn't, and missed 3. With a denser mesh (and a metal one layer thicker) or a wider sheet, the binding per atom of 12 clusters of four against free atoms moved by at most 0.09 eV (2%). Heaped less flat moved by at most 0.11 eV (10% of its mean size), but for one case whose new search missed the lowest heap, by 2.0 eV."], "members": [{"member": "Ag", "note": "Its own record lists doubts.", "r²SCAN+rVV10": 0.34, "RPBE": 0.31, "PBEsol": 0.42}, {"member": "Al", "note": "Its own record lists doubts.", "r²SCAN+rVV10": 0.57, "RPBE": 0.44, "PBEsol": 0.44}, {"member": "Au", "note": "Its own record lists doubts.", "r²SCAN+rVV10": 0.41, "RPBE": 0.39, "PBEsol": 0.49}, {"member": "Bi", "r²SCAN+rVV10": 0.62, "RPBE": 0.49, "PBEsol": 0.65}, {"member": "Co", "note": "A reacted structure lies 3.1 eV lower in r²SCAN+rVV10. Its own record lists doubts.", "r²SCAN+rVV10": 0.48, "RPBE": 0.69}, {"member": "Cu", "r²SCAN+rVV10": 0.64, "RPBE": 0.61, "PBEsol": 0.63}, {"member": "In", "note": "Its own record lists doubts.", "r²SCAN+rVV10": 0.57}, {"member": "Mg", "r²SCAN+rVV10": 0.23, "RPBE": 0.17, "PBEsol": 0.24}, {"member": "Mn", "note": "A reacted structure lies 1.8 eV lower in r²SCAN+rVV10. Its own record lists doubts.", "r²SCAN+rVV10": 0.21, "RPBE": 0.25}, {"member": "Mo", "note": "A reacted structure lies 6.1 eV lower in r²SCAN+rVV10. Its own record lists doubts.", "r²SCAN+rVV10": -0.39, "RPBE": -0.56, "PBEsol": -0.51}, {"member": "Nb", "note": "A reacted structure lies 3.9 eV lower in r²SCAN+rVV10. Its own record lists doubts.", "r²SCAN+rVV10": 0.26, "RPBE": 0.11, "PBEsol": 0.24}, {"member": "Ni", "note": "A reacted structure lies 4.4 eV lower in r²SCAN+rVV10. Its own record lists doubts.", "r²SCAN+rVV10": 0.53}, {"member": "Pd", "note": "A reacted structure lies 1.8 eV lower in r²SCAN+rVV10. Its own record lists doubts.", "r²SCAN+rVV10": 1.46, "RPBE": 1.38, "PBEsol": 1.51}, {"member": "Pt", "note": "A reacted structure lies 4.8 eV lower in r²SCAN+rVV10. Its own record lists doubts.", "r²SCAN+rVV10": 1.37}, {"member": "Sb", "r²SCAN+rVV10": 0.5, "RPBE": 0.47, "PBEsol": 0.57}, {"member": "Ta", "note": "A reacted structure lies 5.9 eV lower in r²SCAN+rVV10. Its own record lists doubts.", "r²SCAN+rVV10": -0.07}, {"member": "Ti", "note": "A reacted structure lies 3.1 eV lower in r²SCAN+rVV10. Its own record lists doubts.", "r²SCAN+rVV10": 0.32, "RPBE": 0.39, "PBEsol": 0.54}, {"member": "W", "note": "A reacted structure lies 5.2 eV lower in r²SCAN+rVV10. Its own record lists doubts.", "r²SCAN+rVV10": -0.34, "PBEsol": -0.27}, {"member": "Zn", "note": "Its own record lists doubts.", "r²SCAN+rVV10": 0.18, "RPBE": 0.14, "PBEsol": 0.18}], "agreement": {"margin": 0.05, "RPBE against r²SCAN+rVV10": {"on_each_member's_sign": {"agree": 14, "disagree": 0}, "on_each_pair's_order": {"agree": 73, "disagree": 3, "too_close_to_tell": 15}, "mean_difference": -0.0393, "mean_absolute_difference_as_percent_of_the_mean_size": 18.0, "mean_absolute_difference_in_changes_between_members_as_percent_of_their_mean_size": 27.1}, "PBEsol against r²SCAN+rVV10": {"on_each_member's_sign": {"agree": 13, "disagree": 0}, "on_each_pair's_order": {"agree": 66, "disagree": 2, "too_close_to_tell": 10}, "mean_difference": 0.0254, "mean_absolute_difference_as_percent_of_the_mean_size": 14.2, "mean_absolute_difference_in_changes_between_members_as_percent_of_their_mean_size": 20.3}}}, {"quantity": "binding per atom, against lone adatoms, in eV", "methods_and_checks": ["Slab DFT in our DFT code, on the lowest flat and heaped clusters that a search with learned potentials and DFT found. Each semilocal method relaxed those, and any hybrid's or VASP's values are single points. A positive binding is a gain. One that breaks or much stretches a bond of the slab counts as reacted, and is used only where no other was found, or where most clusters react. A cluster is heaped if an atom sits on top of others, or stands over 1.2 Å above one and clearly further from the slab, so an upright one counts. Any other is called flat, and can be tilted, puckered or even three-dimensional. Either may be a saddle. This method missed our own marks against measurements. In r²SCAN+rVV10, dimers' binding on metals had a median error of 47% (0.09 eV; always guessing the measured median gives 34%), too strong in 6 of 14, with the right sign in 10 of 11 changes over 0.1 eV. Lone atoms' binding, nearly all on metals, had a median error of 26% (0.53 eV; always guessing the measured median gives 15%), too strong in 21 of 26, with the right sign in 48 of 62 changes over 0.1 eV. Whether the flat cluster of six is the lower gave the observed wetting in 50 of 59 pairs, and wrongly said 'wets' in 9 and 'does not wet' in 0, while guessing that metals alone are wetted gets 50. No nitride, silica or passivated face was among these. The search can miss a form's lowest cluster, and the slab, its mesh or a sheet's cell can be too small. A search of twice the effort from another seed, on 25 random pairs whose surface mostly stays intact, ended over 0.1 eV lower for 8 of 129 structures and as much higher for 1 (by at most 1.2 eV, or 11% of that one's binding against free atoms). It found 6 forms that the first hadn't, and missed 3. With a denser mesh (and a metal one layer thicker) or a wider sheet, the binding per atom of 12 clusters of four against free atoms moved by at most 0.09 eV (2%). Heaped less flat moved by at most 0.11 eV (10% of its mean size), but for one case whose new search missed the lowest heap, by 2.0 eV."], "members": [{"member": "Ag", "note": "Its own record lists doubts.", "r²SCAN+rVV10": 0.4, "RPBE": 0.22, "PBEsol": 0.37}, {"member": "Al", "note": "Its own record lists doubts.", "r²SCAN+rVV10": 0.52, "RPBE": 0.44, "PBEsol": 0.5}, {"member": "Au", "note": "Its own record lists doubts.", "r²SCAN+rVV10": 0.19, "RPBE": 0.01, "PBEsol": 0.18}, {"member": "Bi", "r²SCAN+rVV10": -0.11, "RPBE": -0.18, "PBEsol": -0.09}, {"member": "Co", "note": "A reacted structure lies 3.1 eV lower in r²SCAN+rVV10. Its own record lists doubts.", "r²SCAN+rVV10": 0.79, "RPBE": 0.57}, {"member": "Cu", "r²SCAN+rVV10": 0.58, "RPBE": 0.39, "PBEsol": 0.53}, {"member": "In", "note": "Its own record lists doubts.", "r²SCAN+rVV10": 0.27, "RPBE": 0.13, "PBEsol": 0.25}, {"member": "Mg", "r²SCAN+rVV10": 0.35, "RPBE": 0.32, "PBEsol": 0.33}, {"member": "Mn", "note": "A reacted structure lies 1.8 eV lower in r²SCAN+rVV10. Its own record lists doubts.", "r²SCAN+rVV10": 0.57, "RPBE": 0.6, "PBEsol": 0.82}, {"member": "Mo", "note": "A reacted structure lies 6.1 eV lower in r²SCAN+rVV10. Its own record lists doubts.", "r²SCAN+rVV10": 1.57, "RPBE": 1.53, "PBEsol": 1.75}, {"member": "Nb", "note": "A reacted structure lies 3.9 eV lower in r²SCAN+rVV10. Its own record lists doubts.", "r²SCAN+rVV10": 1.59, "RPBE": 1.5, "PBEsol": 1.71}, {"member": "Ni", "note": "A reacted structure lies 4.4 eV lower in r²SCAN+rVV10. Its own record lists doubts.", "r²SCAN+rVV10": 0.53}, {"member": "Pd", "note": "A reacted structure lies 1.8 eV lower in r²SCAN+rVV10. Its own record lists doubts.", "r²SCAN+rVV10": 0.24, "RPBE": 0.09, "PBEsol": 0.25}, {"member": "Pt", "note": "A reacted structure lies 4.8 eV lower in r²SCAN+rVV10. Its own record lists doubts.", "r²SCAN+rVV10": 0.13, "RPBE": -0.04, "PBEsol": 0.16}, {"member": "Sb", "r²SCAN+rVV10": -0.21, "RPBE": -0.25, "PBEsol": -0.16}, {"member": "Ta", "note": "A reacted structure lies 5.9 eV lower in r²SCAN+rVV10. Its own record lists doubts.", "r²SCAN+rVV10": 2.07}, {"member": "Ti", "note": "A reacted structure lies 3.1 eV lower in r²SCAN+rVV10. Its own record lists doubts.", "r²SCAN+rVV10": 0.96, "RPBE": 1.03, "PBEsol": 1.19}, {"member": "W", "note": "A reacted structure lies 5.2 eV lower in r²SCAN+rVV10. Its own record lists doubts.", "r²SCAN+rVV10": 2.26, "PBEsol": 2.23}, {"member": "Zn", "note": "Its own record lists doubts.", "r²SCAN+rVV10": 0.42, "RPBE": 0.22, "PBEsol": 0.38}], "agreement": {"margin": 0.04, "RPBE against r²SCAN+rVV10": {"on_each_member's_sign": {"agree": 14, "disagree": 0, "too_close_to_tell": 2}, "on_each_pair's_order": {"agree": 112, "disagree": 3, "too_close_to_tell": 5}, "mean_difference": -0.105, "mean_absolute_difference_as_percent_of_the_mean_size": 21.1, "mean_absolute_difference_in_changes_between_members_as_percent_of_their_mean_size": 17.9}, "PBEsol against r²SCAN+rVV10": {"on_each_member's_sign": {"agree": 16, "disagree": 0}, "on_each_pair's_order": {"agree": 113, "disagree": 0, "too_close_to_tell": 7}, "mean_difference": 0.0419, "mean_absolute_difference_as_percent_of_the_mean_size": 10.7, "mean_absolute_difference_in_changes_between_members_as_percent_of_their_mean_size": 14.5}}}, {"quantity": "energy per atom over the bulk metal, in eV", "methods_and_checks": ["Slab DFT in our DFT code, on the lowest flat and heaped clusters that a search with learned potentials and DFT found. Each semilocal method relaxed those, and any hybrid's or VASP's values are single points. A positive binding is a gain. One that breaks or much stretches a bond of the slab counts as reacted, and is used only where no other was found, or where most clusters react. A cluster is heaped if an atom sits on top of others, or stands over 1.2 Å above one and clearly further from the slab, so an upright one counts. Any other is called flat, and can be tilted, puckered or even three-dimensional. Either may be a saddle. This method missed our own marks against measurements. In r²SCAN+rVV10, dimers' binding on metals had a median error of 47% (0.09 eV; always guessing the measured median gives 34%), too strong in 6 of 14, with the right sign in 10 of 11 changes over 0.1 eV. Lone atoms' binding, nearly all on metals, had a median error of 26% (0.53 eV; always guessing the measured median gives 15%), too strong in 21 of 26, with the right sign in 48 of 62 changes over 0.1 eV. Whether the flat cluster of six is the lower gave the observed wetting in 50 of 59 pairs, and wrongly said 'wets' in 9 and 'does not wet' in 0, while guessing that metals alone are wetted gets 50. No nitride, silica or passivated face was among these. The search can miss a form's lowest cluster, and the slab, its mesh or a sheet's cell can be too small. A search of twice the effort from another seed, on 25 random pairs whose surface mostly stays intact, ended over 0.1 eV lower for 8 of 129 structures and as much higher for 1 (by at most 1.2 eV, or 11% of that one's binding against free atoms). It found 6 forms that the first hadn't, and missed 3. With a denser mesh (and a metal one layer thicker) or a wider sheet, the binding per atom of 12 clusters of four against free atoms moved by at most 0.09 eV (2%). Heaped less flat moved by at most 0.11 eV (10% of its mean size), but for one case whose new search missed the lowest heap, by 2.0 eV."], "members": [{"member": "Ag", "note": "Its own record lists doubts.", "r²SCAN+rVV10": 0.37, "RPBE": 0.04, "PBEsol": 0.21}, {"member": "Al", "note": "Its own record lists doubts.", "r²SCAN+rVV10": 0.35, "RPBE": 0.27, "PBEsol": 0.34}, {"member": "Au", "note": "Its own record lists doubts.", "r²SCAN+rVV10": -0.07, "RPBE": -0.43, "PBEsol": -0.22}, {"member": "Co", "note": "A reacted structure lies 3.1 eV lower in r²SCAN+rVV10. Its own record lists doubts.", "r²SCAN+rVV10": 0.94, "RPBE": 0.65}, {"member": "Cu", "r²SCAN+rVV10": 0.48, "RPBE": 0.2, "PBEsol": 0.39}, {"member": "Mg", "r²SCAN+rVV10": 0.23, "RPBE": 0.21, "PBEsol": 0.19}, {"member": "Mo", "note": "A reacted structure lies 6.1 eV lower in r²SCAN+rVV10. Its own record lists doubts.", "r²SCAN+rVV10": 1.82, "RPBE": 1.47, "PBEsol": 1.72}, {"member": "Nb", "note": "A reacted structure lies 3.9 eV lower in r²SCAN+rVV10. Its own record lists doubts.", "r²SCAN+rVV10": 1.52, "RPBE": 1.28, "PBEsol": 1.48}, {"member": "Ni", "note": "A reacted structure lies 4.4 eV lower in r²SCAN+rVV10. Its own record lists doubts.", "r²SCAN+rVV10": 0.46}, {"member": "Pd", "note": "A reacted structure lies 1.8 eV lower in r²SCAN+rVV10. Its own record lists doubts.", "r²SCAN+rVV10": -0.39, "RPBE": -0.71, "PBEsol": -0.48}, {"member": "Pt", "note": "A reacted structure lies 4.8 eV lower in r²SCAN+rVV10. Its own record lists doubts.", "r²SCAN+rVV10": -0.44, "RPBE": -0.77, "PBEsol": -0.47}, {"member": "Ta", "note": "A reacted structure lies 5.9 eV lower in r²SCAN+rVV10. Its own record lists doubts.", "r²SCAN+rVV10": 1.94}, {"member": "Ti", "note": "A reacted structure lies 3.1 eV lower in r²SCAN+rVV10. Its own record lists doubts.", "r²SCAN+rVV10": 0.96, "RPBE": 0.82, "PBEsol": 0.93}, {"member": "W", "note": "A reacted structure lies 5.2 eV lower in r²SCAN+rVV10. Its own record lists doubts.", "r²SCAN+rVV10": 2.44, "PBEsol": 2.25}, {"member": "Zn", "note": "Its own record lists doubts.", "r²SCAN+rVV10": 0.31, "RPBE": 0.1, "PBEsol": 0.24}], "agreement": {"margin": 0.04, "RPBE against r²SCAN+rVV10": {"on_each_member's_sign": {"agree": 11, "disagree": 0, "too_close_to_tell": 1}, "on_each_pair's_order": {"agree": 58, "disagree": 4, "too_close_to_tell": 4}, "mean_difference": -0.246, "mean_absolute_difference_as_percent_of_the_mean_size": 37.4, "mean_absolute_difference_in_changes_between_members_as_percent_of_their_mean_size": 15.7}, "PBEsol against r²SCAN+rVV10": {"on_each_member's_sign": {"agree": 12, "disagree": 0}, "on_each_pair's_order": {"agree": 61, "disagree": 0, "too_close_to_tell": 5}, "mean_difference": -0.0833, "mean_absolute_difference_as_percent_of_the_mean_size": 10.7, "mean_absolute_difference_in_changes_between_members_as_percent_of_their_mean_size": 6.7}}}]}